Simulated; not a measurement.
{"material": "Ruddlesden–Popper Sr₃Hf₂O₇, stress-free", "wanted": "its energy against competing phases", "series": ["Ruddlesden–Popper Sr₃M₂O₇, stress-free: M changes", "Ruddlesden–Popper Srₙ₊₁HfₙO₃ₙ₊₁, stress-free: n changes", "Ruddlesden–Popper A₃Hf₂O₇, stress-free: A changes"], "method": "Plane-wave PAW DFT in VASP 6.6.1 (a patched build, r10), at 0 K and without spin, in a neutral periodic cell, Sr₆Hf₄O₁₄. It has a cutoff of 600 eV, mostly the GW potentials, a correction for Pulay stress, and 16 k-points, moved a quarter of a step off Γ. The learned potential PET-MAD searched for distortions from 34 shaken starts, and PBEsol relaxed its lowest 2 minima and went on from the lowest. Each functional relaxed the atoms and the lattice itself, and went on downhill wherever a vibration at Γ was unstable, alone or with a strain, whose stiffness was taken from the learned potential. So only distortions with this cell's period were tried. Each other phase has its own search and relaxations, in a cell and on a k-mesh of its own. HSE06's energies are for the r²SCAN+rVV10 structures, as PBEsol's on a fine k-mesh plus the hybrid's change from it on a coarse one.", "definitions": "A formula unit is that of the undoped host, Sr₃Hf₂O₇, with its share of any added or missing atoms. Energies have no zero-point or thermal part, and no surfaces. A cell's framework is the bonds of the cations on Hf's sites, up to 1.3 times each one's mean length. The cell counts as its phase while it keeps most of the ideal framework's bonds, gains few others, and keeps roughly its shape, so it may be tilted, distorted, or rebuilt around a dopant. Coordinations are Hoppe's effective ones. Other compounds of these elements, which weren't tried, may lie lower.", "known_errors": ["These energies have no check against measurements for such oxides.", "In four cases, finer k-meshes moved these energies by up to 1.5 meV per formula unit (6% of that difference), and HSE06's by up to 4 meV (1% of that one).", "The learned potential slightly favours polar forms. Of the first 135 cells that were searched again from another seed, two ended lower, by 1 and 4 meV per formula unit. "], "a_formula_unit_could_split_into": {"perovskite SrHfO₃": 2.0, "rock-salt SrO": 1.0}, "its energy over the compounds into which it could split, in meV per formula unit": {"r²SCAN+rVV10": 109.9, "PBEsol": 62.0, "LDA": 110.0, "HSE06": 37.6, "methods_agree_on_the_sign": "yes"}, "each_phase_in_r²SCAN+rVV10": {"Ruddlesden–Popper": {"space_group": "Cmc2_1", "a_b_c_A": [4.079, 4.079, 20.845], "volume_per_formula_unit_A3": 173.37, "mean_bond_A_and_coordination": {"Sr": [2.639, 7.0], "Hf": [2.075, 6.0]}, "framework's_bonds": {"ideal": 24, "lost": 0, "new": 0}, "largest_shift_from_an_ideal_site_A": 0.41, "HSE06_gap_eV": 5.87}, "perovskite SrHfO₃": {"space_group": "Pnma", "a_b_c_A": [4.078, 4.078, 4.071], "volume_per_formula_unit_A3": 67.69, "mean_bond_A_and_coordination": {"Sr": [2.687, 8.2], "Hf": [2.078, 6.0]}, "framework's_bonds": {"ideal": 24, "lost": 0, "new": 0}, "largest_shift_from_an_ideal_site_A": 0.41, "HSE06_gap_eV": 5.86}, "rock-salt SrO": {"space_group": "Fm-3m", "a_b_c_A": [5.142, 5.142, 5.142], "volume_per_formula_unit_A3": 33.99, "mean_bond_A_and_coordination": {"Sr": [2.571, 6.0]}, "framework's_bonds": {"ideal": 48, "lost": 0, "new": 0}, "largest_shift_from_an_ideal_site_A": 0.0, "HSE06_gap_eV": 4.81}}, "run_times": ["a search with the learned potential PET-MAD, 3 runs (16 to 24 atoms): 47 to 85 s each on 16 vCPUs (AMD EPYC).", "PBEsol relaxation in VASP, 7 runs (16 to 24 atoms): 112 to 434 s each on 16 vCPUs (AMD EPYC, Intel Xeon).", "PBEsol forces on displaced atoms in VASP, 7 runs (16 to 24 atoms): 356 to 1,387 s each on 16 vCPUs (AMD EPYC, Intel Xeon).", "r²SCAN+rVV10 relaxation in VASP, 3 runs (16 to 24 atoms): 925 to 1,103 s each on 16 vCPUs (AMD EPYC, Intel Xeon).", "PBEsol permittivity and Born charges by perturbation theory in VASP, 4 runs (16 to 24 atoms): 544 to 2,192 s each on 16 vCPUs (AMD EPYC, Intel Xeon).", "r²SCAN+rVV10 forces on displaced atoms in VASP, 7 runs (16 to 24 atoms): 661 to 946 s each on 16 vCPUs (AMD EPYC).", "r²SCAN+rVV10 relaxation under constant forces in VASP, 2 runs (24 atoms): 943 to 1,131 s each on 16 vCPUs (AMD EPYC, Intel Xeon).", "r²SCAN+rVV10 levels on a fine mesh in VASP (24 atoms): 409 s on 16 vCPUs (AMD EPYC).", "PBEsol relaxation under constant forces in VASP, 2 runs (24 atoms): 249 to 328 s each on 16 vCPUs (AMD EPYC).", "PBEsol levels on a fine mesh in VASP, 4 runs (16 to 24 atoms): 141 to 293 s each on 16 vCPUs (AMD EPYC, Intel Xeon).", "LDA relaxation in VASP, 3 runs (16 to 24 atoms): 277 to 301 s each on 16 vCPUs (AMD EPYC).", "LDA forces on displaced atoms in VASP, 6 runs (16 to 24 atoms): 120 to 647 s each on 16 vCPUs (AMD EPYC, Intel Xeon).", "LDA permittivity and Born charges by perturbation theory in VASP (24 atoms): 966 s on 16 vCPUs (AMD EPYC).", "LDA relaxation under constant forces in VASP, 2 runs (24 atoms): 282 to 283 s each on 16 vCPUs (AMD EPYC).", "LDA levels on a fine mesh in VASP (24 atoms): 148 s on 16 vCPUs (AMD EPYC).", "HSE06 single point in VASP, 3 runs (16 to 24 atoms): 338 to 1,193 s each on 32 vCPUs (AMD EPYC).", "dielectric-dependent hybrid single point in VASP (24 atoms): 863 s on 32 vCPUs (Intel Xeon)."]}